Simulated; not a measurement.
{"formula": "VPd5Au2", "space_group": "I4/mmm", "property": "plasma frequency and Fermi velocity", "method": {"name": "r²SCAN", "program": "The DFT code and BoltzTraP2 26.3.1", "known_error": "In our tests on 28 metals, its plasma frequencies missed the measured ones by 13% in the median and were mostly too high, most of all in the magnets Fe and FeSn, at 1.7 and 2.6 times the measured."}, "notes": ["BoltzTraP2 interpolated the bands from 1035 irreducible k-points. The sums over the Fermi surface are at 300 K, without spin–orbit coupling. The plasma frequency is Drude's, unscreened. All electrons are taken to have one mean free path λ, which isn't calculated. Correlations that make electrons heavier are left out.", "These are the figures of the magnetic order that is given, and can change much with that order.", "The remaining notes are on the crystal's structure and ground state.", "r²SCAN can give a metal moments that are too large, or that the real one lacks, and can choose the wrong order."], "structure": {"cell": {"a": 3.97, "c": 15.606}, "sites": [["V", "2a", 0, 0, 0], ["Pd", "2b", 0, 0, 0.5], ["Pd", "8g", 0, 0.5, 0.1173], ["Au", "4e", 0, 0, 0.2513]], "relaxed_in": "r²SCAN", "starting_structure": "a guess, made by putting other elements into another crystal's structure, and relaxing or resizing it with learned potentials"}, "values": {"plasma_frequency_eV": 3.24, "rms_fermi_velocity_1e5_m_per_s": 3.37, "resistivity_times_mean_free_path_1e-16_ohm_m2": 17.5, "lowest_plasma_frequency_eV": 3.11, "highest_plasma_frequency_eV": 3.3, "resistivity_times_mean_free_path_along_best_axis_1e-16_ohm_m2": 16.6, "resistivity_times_mean_free_path_along_worst_axis_1e-16_ohm_m2": 19.6}, "ground_state": {"method": "r²SCAN", "program": "dft", "energy_above_hull_meV_per_atom": 0, "magnetic_order": "antiferromagnetic"}, "notes_on_the_results": {"notes": ["The plasma frequency is 3.30 eV in the ab plane and 3.11 along c, with a root mean square of 3.24. On their own k-mesh, these sums have 0.54 states per eV and atom at the Fermi level.", "The resistivity times λ is 16.6 × 10⁻¹⁶ Ω m² in the ab plane and 19.6 along c, with a harmonic mean of 17.5."]}, "run_times": {"this_property": ["r²SCAN single point with band energies, 14 runs (16 atoms, 420 k-points, spin-polarised): from 42 s (bands at 62 k-points) to 76 s (bands at 259 k-points) on 16 vCPUs (AMD EPYC), summing to 15 min.", "BoltzTraP2, band interpolation and Boltzmann transport, 4 runs (16 atoms, 28 bands): from 4 s (62 irreducible k-points) to 11 s (1,035 irreducible k-points) on 4 vCPUs (Intel Xeon), summing to 25 s.", "Together these used 4.1 vCPU-hours."]}}